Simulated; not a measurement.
{"series": "Ordered monolayers: R = ethyl; bare Cu(100); 3.94 molecules per nm²", "what_changes": "the head", "about": "These values are gathered from the members' own records, and the series may have further members that aren't given here. A pair of members is compared in the methods that have both. The methods disagree on it if two put it in opposite orders, each by more than any stated margin, and it's otherwise too close to tell if one is within that margin. Signs are counted likewise. A percentage is null where the mean size is within the margin. Agreement between methods doesn't show that they're right.", "quantities": [{"quantity": "the energy of the equation, per molecule, in eV", "methods_and_checks": ["Plane-wave PAW DFT in VASP 6.6.1, at 0 K with no vibrations. rev-vdW-DF2 relaxed the structures, and r²SCAN+rVV10, optB88-vdW and BEEF-vdW are single points on those. These calculations missed our marks against measured monolayers, as their changes of work function are off by 69 to 87%, mostly too negative, and their energies are unchecked. A second, harder search of 55 random layers found a packing over 0.1 eV lower for 3 of them, by up to 0.3 eV (16%). It moved their changes of work function, which depend strongly on the packing, by about 0.14 eV (12%) on average, and by up to 1.6 eV."], "members": [{"member": "R–COOH → RCOO* + ½ H₂", "rev-vdW-DF2": -1.02, "r²SCAN+rVV10": -1.3, "optB88-vdW": -1.21, "BEEF-vdW": -0.71}, {"member": "R–PO(OH)₂ → RPO₃H* + ½ H₂", "rev-vdW-DF2": -1.74, "r²SCAN+rVV10": -2.06, "optB88-vdW": -1.95, "BEEF-vdW": -1.32}, {"member": "R–SH → RS* + ½ H₂", "rev-vdW-DF2": -1.55, "r²SCAN+rVV10": -1.86, "optB88-vdW": -1.56, "BEEF-vdW": -1.12}], "agreement": {"margin": 0.1, "all methods": {"on_each_member's_sign": {"agree": 3, "disagree": 0}, "on_each_pair's_order": {"agree": 3, "disagree": 0}}, "r²SCAN+rVV10 against rev-vdW-DF2": {"on_each_member's_sign": {"agree": 3, "disagree": 0}, "on_each_pair's_order": {"agree": 3, "disagree": 0}, "mean_difference": -0.303, "mean_absolute_difference_as_percent_of_the_mean_size": 21.1, "mean_absolute_difference_in_changes_between_members_as_percent_of_their_mean_size": 5.6}, "optB88-vdW against rev-vdW-DF2": {"on_each_member's_sign": {"agree": 3, "disagree": 0}, "on_each_pair's_order": {"agree": 3, "disagree": 0}, "mean_difference": -0.137, "mean_absolute_difference_as_percent_of_the_mean_size": 9.5, "mean_absolute_difference_in_changes_between_members_as_percent_of_their_mean_size": 27.8}, "BEEF-vdW against rev-vdW-DF2": {"on_each_member's_sign": {"agree": 3, "disagree": 0}, "on_each_pair's_order": {"agree": 3, "disagree": 0}, "mean_difference": 0.387, "mean_absolute_difference_as_percent_of_the_mean_size": 26.9, "mean_absolute_difference_in_changes_between_members_as_percent_of_their_mean_size": 16.7}}}, {"quantity": "the change of work function, in eV", "methods_and_checks": ["Plane-wave PAW DFT in VASP 6.6.1, at 0 K with no vibrations. rev-vdW-DF2 relaxed the structures, and r²SCAN+rVV10, optB88-vdW and BEEF-vdW are single points on those. These calculations missed our marks against measured monolayers, as their changes of work function are off by 69 to 87%, mostly too negative, and their energies are unchecked. A second, harder search of 55 random layers found a packing over 0.1 eV lower for 3 of them, by up to 0.3 eV (16%). It moved their changes of work function, which depend strongly on the packing, by about 0.14 eV (12%) on average, and by up to 1.6 eV."], "members": [{"member": "R–COOH → RCOO* + ½ H₂", "rev-vdW-DF2": -1.07, "r²SCAN+rVV10": -1.12, "optB88-vdW": -1.04, "BEEF-vdW": -0.89}, {"member": "R–PO(OH)₂ → RPO₃H* + ½ H₂", "rev-vdW-DF2": -1.31, "r²SCAN+rVV10": -1.34, "optB88-vdW": -1.26, "BEEF-vdW": -1.12}, {"member": "R–SH → RS* + ½ H₂", "rev-vdW-DF2": -1.8, "r²SCAN+rVV10": -1.89, "optB88-vdW": -1.77, "BEEF-vdW": -1.61}], "agreement": {"margin": 0.3, "all methods": {"on_each_member's_sign": {"agree": 3, "disagree": 0}, "on_each_pair's_order": {"agree": 2, "disagree": 0, "too_close_to_tell": 1}}, "r²SCAN+rVV10 against rev-vdW-DF2": {"on_each_member's_sign": {"agree": 3, "disagree": 0}, "on_each_pair's_order": {"agree": 2, "disagree": 0, "too_close_to_tell": 1}, "mean_difference": -0.0567, "mean_absolute_difference_as_percent_of_the_mean_size": 4.1, "mean_absolute_difference_in_changes_between_members_as_percent_of_their_mean_size": 8.2}, "optB88-vdW against rev-vdW-DF2": {"on_each_member's_sign": {"agree": 3, "disagree": 0}, "on_each_pair's_order": {"agree": 2, "disagree": 0, "too_close_to_tell": 1}, "mean_difference": 0.0367, "mean_absolute_difference_as_percent_of_the_mean_size": 2.6, "mean_absolute_difference_in_changes_between_members_as_percent_of_their_mean_size": 2.7}, "BEEF-vdW against rev-vdW-DF2": {"on_each_member's_sign": {"agree": 3, "disagree": 0}, "on_each_pair's_order": {"agree": 2, "disagree": 0, "too_close_to_tell": 1}, "mean_difference": 0.187, "mean_absolute_difference_as_percent_of_the_mean_size": 13.4, "mean_absolute_difference_in_changes_between_members_as_percent_of_their_mean_size": 1.4}}}]}